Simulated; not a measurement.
{"series": "Thermal ALD on RuAl(100) from Ru(chd)(CO)3", "what_changes": "the co-reactant", "about": "These values are gathered from the members' own records, and the series may have further members that aren't given here. A pair of members is compared in the methods that have both. The methods disagree on it if two put it in opposite orders, each by more than any stated margin, and it's otherwise too close to tell if one is within that margin. Signs are counted likewise. A percentage is null where the mean size is within the margin. Agreement between methods doesn't show that they're right.", "quantities": [{"quantity": "the width of the film's window of self-limited growth up to 400 °C, in K (25 for each temperature in it)", "methods_and_checks": ["Our own mean-field simulations of thermal ALD on one face of the film, every 25 °C from 50 to 650 °C, with rate constants from plane-wave DFT: rev-vdW-DF2's structures and vibrations, and each functional's single points. Doses are 10 Pa of the precursor for 2 s and 100 Pa of each co-reactant for 10 s. optB88-vdW is close kin to rev-vdW-DF2, and RPBE has no dispersion, which can give a molecule a false barrier to landing. The model has only the film's own surface and buries free carbon only where a quantity says so, so it can miss the decomposition that ends a real window. It assumes that by-products never return, so that an uphill cycle can run, that a dose of Si or B limits itself, and that just one layer of a compound film can react in a cycle, and mixes freely. It also assumes that H and a co-reactant's own species don't crowd the precursor's, though in DFT's layers they do. Many windows rest on that, so a note gives rev-vdW-DF2's value with shared crowding where it differs. Each cycle has its own list of steps, whose choice can change a carbon-bearing precursor's growth hundreds of times, and decide whether there is any. A full layer can jam, since a step's products need their whole size in it, which can give a false lack of growth. Growth can be very sensitive to those sizes: making one residue 7% smaller cut one cycle's a hundredfold, and giving fragments that differ only in H their own sizes, in place of one, moved some onsets by over 200 K, in several functionals alike. Growth counts as the film's where it's near its composition, the precursor doesn't go on depositing with its residues, and no one foreign solid stays favoured, with over one atom a nm² of its foreign elements on the face, through all the doses (in unlimited growth, the precursor's) of the last cycle, or of most of the last ones where they swing. One usually is after some dose, so a real film may be impure. Growth doesn't count as self-limited where a longer dose of the precursor, or of a co-reactant with Al or Zn, was found to raise the deposit steeply, to several layers. All four functionals put every checked deposition from a halide, a carbonyl or RuO4 too far uphill, by about half of its enthalpy's mean size, so a lack of growth, or etching, may be false even where they agree. This model missed our pass mark against published processes (70% of each outcome right, and temperatures within 50 K, better than guessing their median and 75% in order). So did an earlier version, whose cases guided its changes. It ran at its own doses, on flat faces, and is fitted to no case, but wasn't built blind to any. Growth counted, self-limited or not, at any temperature that the paper tried, unless one foreign solid stayed favoured. The figures are rev-vdW-DF2's. Its new cases are too few for a pass. Of 6 processes that grew the metal, it grew it in 3, but all of those are just old cases with one more dose. In 6 that grew an oxide or a nitride, it grew no metal, but nothing else either. For 7 precursors, its temperatures of decomposition were a mean 219 K from the published ones (42% of the absolute temperature; +162 K with its sign), or 120 K (23%; +40 K) if their carbon can become graphite, against 85 K for guessing their median. Many of the published ones are only upper bounds, and one is disputed. On the old cases, which are no test of the changes, it grew the metal in 19 of the 24 that did (RPBE in 4, and rev-vdW-DF2 in 2 if every adsorbate crowds every other), and wrongly in 3 of the 11 that didn't. It was off by 78 K (16%; +58 K) in 18 lowest reported temperatures of growth, against 47 K for guessing, and by 267 K (50%; +255 K) in 8 of decomposition, or 126 K (24%; +37 K) with graphite, against 86 K. Temperatures outside 50 to 650 °C count as those ends, and without graphite 9 of the 15 precursors didn't decompose below 650 °C. Most of the processes that grew the metal burn the ligands of Ru, Rh or Ir, and none confirms the model's growth from a chloride, or of a silicide or an aluminide. The model also missed our pass mark on published processes for Co, Cu, Ni, Pt, W and four nitrides, with no silicide or aluminide among them. They were listed beforehand, but the model was then changed after runs on closely related cycles, and a few weren't calculated. In rev-vdW-DF2 it grew the metal in 13 of 15 that did (7 if every adsorbate crowds every other, and 4 in RPBE), though two of those were only a Cu precursor's own decomposition. The count stayed at 13 until more of nitrogen's steps were added, which made it 14, but that came after these results had been seen, so the gain is no test. It grew the metal in just 2 of 12 more that had been set aside as poorer tests. It grew a conducting nitride in 2 of 10 that did, and only from 450 °C. Of 28 that gave an oxide, another nitride or nothing, it wrongly grew the conductor in 11 (4 with that crowding), and nothing in 14. With O₂ or O₃ as the only co-reactant, all 12 processes of Co, Cu, Ni and W really gave oxides, but it gave the metal in 7. It was off by a mean 122 K (23% of the absolute temperature; +89 K with its sign) in 11 lowest reported temperatures of growth, most of all on the nitrides, against 79 K for guessing their median. In 11 temperatures of decomposition, many only bounds and none on Cu or Ni, it was off by 264 K (51%; +264 K), or 135 K (26%; +84 K) with graphite, against 66 K. Those figures count as 650 °C the 2 that didn't grow below that, and the 7 that didn't decompose (1 with graphite)."], "members": [{"member": "Al(C2H5)3", "note": "Any metal from the precursor by itself grows at this compound face's rates, though it would soon cover the face, so such growth may be false. The precursor's carbon has no sink in the model's main runs, so any that stays shuts the face, and limits the growth by assumption. A lack of deposition by the precursor alone, or a window's upper end, is therefore no sign that it's stable. In the other limit, if its carbon can also become graphite with no barrier, which may be too easy, the precursor alone first goes on depositing at 425 °C in rev-vdW-DF2. Only bare C atoms and chains become graphite, so any other fragments can jam the face, and delay that by over 100 K.", "rev-vdW-DF2": 0.0, "r²SCAN+rVV10": 0.0, "optB88-vdW": 0.0, "RPBE": 0.0}, {"member": "Al(CH3)2Cl and then H2", "note": "Any metal from the precursor by itself grows at this compound face's rates, though it would soon cover the face, so such growth may be false. The precursor's carbon has no sink in the model's main runs, so any that stays shuts the face, and limits the growth by assumption. A lack of deposition by the precursor alone, or a window's upper end, is therefore no sign that it's stable. In the other limit, if its carbon can also become graphite with no barrier, which may be too easy, the precursor alone first goes on depositing at 425 °C in rev-vdW-DF2. Only bare C atoms and chains become graphite, so any other fragments can jam the face, and delay that by over 100 K.", "rev-vdW-DF2": 0.0, "r²SCAN+rVV10": 0.0, "optB88-vdW": 0.0, "RPBE": 0.0}, {"member": "Al(CH3)3", "note": "Any metal from the precursor by itself grows at this compound face's rates, though it would soon cover the face, so such growth may be false. The precursor's carbon has no sink in the model's main runs, so any that stays shuts the face, and limits the growth by assumption. A lack of deposition by the precursor alone, or a window's upper end, is therefore no sign that it's stable. In the other limit, if its carbon can also become graphite with no barrier, which may be too easy, the precursor alone first goes on depositing at 425 °C in rev-vdW-DF2. Only bare C atoms and chains become graphite, so any other fragments can jam the face, and delay that by over 100 K.", "rev-vdW-DF2": 0.0, "r²SCAN+rVV10": 0.0, "optB88-vdW": 0.0, "RPBE": 0.0}, {"member": "Al(CH3)3 and then H2", "note": "Any metal from the precursor by itself grows at this compound face's rates, though it would soon cover the face, so such growth may be false. The precursor's carbon has no sink in the model's main runs, so any that stays shuts the face, and limits the growth by assumption. A lack of deposition by the precursor alone, or a window's upper end, is therefore no sign that it's stable. In the other limit, if its carbon can also become graphite with no barrier, which may be too easy, the precursor alone first goes on depositing at 425 °C in rev-vdW-DF2. Only bare C atoms and chains become graphite, so any other fragments can jam the face, and delay that by over 100 K.", "rev-vdW-DF2": 0.0, "r²SCAN+rVV10": 0.0, "optB88-vdW": 0.0, "RPBE": 0.0}, {"member": "Al(CH3CH(CH2)CH3)3", "note": "Any metal from the precursor by itself grows at this compound face's rates, though it would soon cover the face, so such growth may be false. The precursor's carbon has no sink in the model's main runs, so any that stays shuts the face, and limits the growth by assumption. A lack of deposition by the precursor alone, or a window's upper end, is therefore no sign that it's stable. In the other limit, if its carbon can also become graphite with no barrier, which may be too easy, the precursor alone first goes on depositing at 425 °C in rev-vdW-DF2. Only bare C atoms and chains become graphite, so any other fragments can jam the face, and delay that by over 100 K.", "rev-vdW-DF2": 0.0, "r²SCAN+rVV10": 0.0, "optB88-vdW": 0.0, "RPBE": 0.0}, {"member": "Al(N(CH3)2)3 and then H2", "note": "Any metal from the precursor by itself grows at this compound face's rates, though it would soon cover the face, so such growth may be false. The precursor's carbon has no sink in the model's main runs, so any that stays shuts the face, and limits the growth by assumption. A lack of deposition by the precursor alone, or a window's upper end, is therefore no sign that it's stable. In the other limit, if its carbon can also become graphite with no barrier, which may be too easy, the precursor alone first goes on depositing at 425 °C in rev-vdW-DF2. Only bare C atoms and chains become graphite, so any other fragments can jam the face, and delay that by over 100 K.", "rev-vdW-DF2": 0.0, "r²SCAN+rVV10": 0.0, "optB88-vdW": 0.0, "RPBE": 0.0}, {"member": "AlCl3 and then H2", "note": "Any metal from the precursor by itself grows at this compound face's rates, though it would soon cover the face, so such growth may be false. The precursor's carbon has no sink in the model's main runs, so any that stays shuts the face, and limits the growth by assumption. A lack of deposition by the precursor alone, or a window's upper end, is therefore no sign that it's stable. In the other limit, if its carbon can also become graphite with no barrier, which may be too easy, the precursor alone first goes on depositing at 425 °C in rev-vdW-DF2. Only bare C atoms and chains become graphite, so any other fragments can jam the face, and delay that by over 100 K.", "rev-vdW-DF2": 0.0, "r²SCAN+rVV10": 0.0, "optB88-vdW": 0.0, "RPBE": 0.0}, {"member": "AlH(CH3)2", "note": "Any metal from the precursor by itself grows at this compound face's rates, though it would soon cover the face, so such growth may be false. The precursor's carbon has no sink in the model's main runs, so any that stays shuts the face, and limits the growth by assumption. A lack of deposition by the precursor alone, or a window's upper end, is therefore no sign that it's stable. In the other limit, if its carbon can also become graphite with no barrier, which may be too easy, the precursor alone first goes on depositing at 425 °C in rev-vdW-DF2. Only bare C atoms and chains become graphite, so any other fragments can jam the face, and delay that by over 100 K. No calculated solid limits how fast AlH3 can leave, so that volatility is assumed.", "rev-vdW-DF2": 0.0, "r²SCAN+rVV10": 0.0, "optB88-vdW": 0.0, "RPBE": 0.0}, {"member": "AlH3(N(CH3)3)", "note": "Any metal from the precursor by itself grows at this compound face's rates, though it would soon cover the face, so such growth may be false. The precursor's carbon has no sink in the model's main runs, so any that stays shuts the face, and limits the growth by assumption. A lack of deposition by the precursor alone, or a window's upper end, is therefore no sign that it's stable. In the other limit, if its carbon can also become graphite with no barrier, which may be too easy, the precursor alone first goes on depositing at 425 °C in rev-vdW-DF2. Only bare C atoms and chains become graphite, so any other fragments can jam the face, and delay that by over 100 K. No calculated solid limits how fast AlH3 can leave, so that volatility is assumed. In RPBE the equations couldn't be integrated at some temperatures up to 400 °C, which count as giving no growth.", "rev-vdW-DF2": 0.0, "r²SCAN+rVV10": 0.0, "optB88-vdW": 0.0, "RPBE": 0.0}], "agreement": {"margin": 25.0, "all methods but RPBE": {"on_each_member's_sign": {"agree": 0, "disagree": 0, "too_close_to_tell": 9}, "on_each_pair's_order": {"agree": 0, "disagree": 0, "too_close_to_tell": 36}}, "all methods": {"on_each_member's_sign": {"agree": 0, "disagree": 0, "too_close_to_tell": 9}, "on_each_pair's_order": {"agree": 0, "disagree": 0, "too_close_to_tell": 36}}, "r²SCAN+rVV10 against rev-vdW-DF2": {"on_each_member's_sign": {"agree": 0, "disagree": 0, "too_close_to_tell": 9}, "on_each_pair's_order": {"agree": 0, "disagree": 0, "too_close_to_tell": 36}, "mean_difference": 0.0, "mean_absolute_difference_as_percent_of_the_mean_size": null, "mean_absolute_difference_in_changes_between_members_as_percent_of_their_mean_size": null}, "optB88-vdW against rev-vdW-DF2": {"on_each_member's_sign": {"agree": 0, "disagree": 0, "too_close_to_tell": 9}, "on_each_pair's_order": {"agree": 0, "disagree": 0, "too_close_to_tell": 36}, "mean_difference": 0.0, "mean_absolute_difference_as_percent_of_the_mean_size": null, "mean_absolute_difference_in_changes_between_members_as_percent_of_their_mean_size": null}, "RPBE against rev-vdW-DF2": {"on_each_member's_sign": {"agree": 0, "disagree": 0, "too_close_to_tell": 9}, "on_each_pair's_order": {"agree": 0, "disagree": 0, "too_close_to_tell": 36}, "mean_difference": 0.0, "mean_absolute_difference_as_percent_of_the_mean_size": null, "mean_absolute_difference_in_changes_between_members_as_percent_of_their_mean_size": null}}}]}